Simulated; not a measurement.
{"title": "Diffusion of Mo through NiSi₂, as an interstitial", "series": ["Guests in NiSi₂, between the sites", "Mo in silicides, between the sites"], "method": "Plane-wave PAW DFT in our DFT code, in a neutral periodic cell of the ideal crystal, of fixed size, at 0 K, with no zero-point energy or spin–orbit coupling. The learned potentials PET-MAD-S 1.6 and PET-OMat-S 1.0 proposed starting structures, and give none of the values. r²SCAN relaxed them with quicker settings: a 2×2×2 k-mesh, a smearing of 0.2 eV, coarser grids, larger cores for a host's late metals, and plane waves that fade out around 390 eV. r²SCAN's energies are single points at those structures, on a 5×5×5 mesh (interpolated from a coarser one) with that cutoff at 510 eV and a search for lower electronic and magnetic states, and are extrapolated from a smearing of 0.1 eV to none. PBEsol, RPBE and optB86b-vdW gave single points on the coarse mesh, with spin only where r²SCAN has moments and with those structures stretched to each one's own lattice, and take r²SCAN's correction for the mesh.", "search": "As the barrier was high, each potential first led a narrow search of its own. Since a low form had been set aside, a wider search let a displaced atom go about 6.2 Å from the guest, in place of 4.7. That one isn't kept. In the one that is, the potential found 28 forms and tried 176 paths between them. Over all the searches, r²SCAN made 74 relaxations, screened the saddles that could matter by single points, and made 33 climbing-image elastic bands, from bent starts. No saddle's vibrations were calculated. The search lets the guest push out a host atom that stays near, but adds no other defect to the ideal crystal. This is diffusion through the perfect lattice, while in a real film grain boundaries are often much faster.", "definitions": "The migration barrier is the highest saddle of the lowest path found on which the guest can travel without end, over the defect's lowest form. The highest saddle over the guest's own element is the solution energy plus the barrier. The guest comes from body-centred cubic Mo. A relaxation volume is by how much the defect would swell a free crystal, and directions are on the conventional cell's three axes.", "known_errors": "Interstitials' barriers in compounds haven't been checked against measurements. In tests, a final mesh 1.6 times as dense moved 9 barriers by 0.01 eV on average (0.4% of their size, and 0.03 eV at most), and 21 vacancies' formation energies by 0.03 eV on average (1.4% of their size, and 0.13 eV at most). Cells of twice the size moved 14 barriers by 0.09 eV on average (3.0% of their size, and 0.39 eV at most), and 12 vacancies' formation energies by 0.07 eV on average (2.3% of their size, and 0.29 eV at most). VASP in our DFT code's place moved 7 barriers by 0.01 eV on average (0.3% of their size, and 0.02 eV at most), and 4 vacancies' formation energies by 0.01 eV on average (0.3% of their size, and 0.02 eV at most). The search can miss a lower path or form. Of 53 routes that a test searched again, twice as hard and with other potentials, 4 ended with a saddle or a resting form over 0.1 eV lower, and 2 with one that much higher, by up to 23% of the barrier. ", "host": {"name": "NiSi₂", "structure": "fluorite", "space_group": "Fm-3m (225)", "r²SCAN lattice constants, Å": [5.386, 5.386, 5.386], "r²SCAN bulk modulus, GPa": 161, "supercell": "192 sites, at least 15.23 Å from their images", "formation energy, eV per atom": {"r²SCAN": -0.35, "PBEsol": -0.45, "RPBE": -0.31, "optB86b-vdW": -0.33}, "r²SCAN mean Bader charges, e": {"Ni": -0.97, "Si": 0.49}, "r²SCAN chemical potentials, in eV from the pure elements'": {"Ni-rich (where Si vacancies cost nothing)": {"Ni": -0.71, "Si": -0.17}, "Si-rich": {"Ni": -1.05, "Si": 0.0}}}, "values": {"migration barrier, eV": {"r²SCAN": 5.46, "PBEsol": 5.45, "RPBE": 4.95, "optB86b-vdW": 5.11}, "solution energy, eV": {"r²SCAN": 0.32, "PBEsol": -0.03, "RPBE": 0.03, "optB86b-vdW": 0.1}, "highest saddle over the guest's own element, eV": {"r²SCAN": 5.78, "PBEsol": 5.42, "RPBE": 4.98, "optB86b-vdW": 5.2}, "directions": "That barrier is for travel in all three dimensions.", "agreement": "r²SCAN, PBEsol, RPBE and optB86b-vdW put the migration barrier from 4.95 to 5.46 eV, a spread of 9% of r²SCAN's value."}, "rates": {"about": "Each is log₁₀ of a rate in s⁻¹, as ν exp(−E/kT) with that functional's energy. ν is 4.6 THz, the frequency in a sine-shaped well of the limiting hop's r²SCAN height, length and mass. That leaves out the entropy and the number of equivalent hops, which can add two or more decades, and an error of 0.1 eV is 0.75 decades at 400 °C.", "one interstitial's passages over the highest saddle": {"100 °C": {"r²SCAN": -61.1, "PBEsol": -60.9, "RPBE": -54.1, "optB86b-vdW": -56.3}, "400 °C": {"r²SCAN": -28.2, "PBEsol": -28.1, "RPBE": -24.4, "optB86b-vdW": -25.6}, "800 °C": {"r²SCAN": -13.0, "PBEsol": -12.9, "RPBE": -10.6, "optB86b-vdW": -11.3}}}, "the lowest form, in r²SCAN": {"form": "The guest lies off the sites, 2.33 Å from the nearest.", "guest's nearest atoms' distances, Å": {"Si": [2.48, 2.48, 2.48, 2.48, 2.48, 2.48, 2.48, 2.48], "Ni": [2.76, 2.76, 2.76, 2.76, 2.76, 2.76]}, "guest's Bader charge, e": 0.14, "guest's Bader volume, Å³": 13.0, "guest's moment, μB": 0.0, "relaxation volume, Å³": 13.7, "atoms around the guest (x y z from it, Å)": "Si -1.43 -1.43 -1.43; Si -1.43 -1.43 1.43; Si 1.43 -1.43 -1.43; Si -1.43 1.43 -1.43; Si 1.43 -1.43 1.43; Si 1.43 1.43 -1.43; Si -1.43 1.43 1.43; Si 1.43 1.43 1.43; Ni 0.00 2.76 0.00; Ni 0.00 0.00 2.76; Ni 2.76 0.00 0.00; Ni 0.00 0.00 -2.76; Ni -2.76 0.00 0.00; Ni 0.00 -2.76 0.00"}, "the highest saddle, in r²SCAN": {"on a hop in which": "the guest moves 2.25 Å", "guest's nearest atoms' distances, Å": {"Si": [2.32, 2.35, 2.37, 2.56, 2.62], "Ni": [2.66, 2.67, 2.87]}, "guest's Bader charge, e": 0.12, "guest's Bader volume, Å³": 16.1, "guest's moment, μB": 0.98, "relaxation volume, Å³": 24.0, "atoms around the guest (x y z from it, Å)": "Si -2.17 0.49 -0.65; Si -0.22 2.07 1.09; Si -0.27 -1.12 -2.08; Si -0.16 1.78 -1.84; Si 2.33 -0.88 0.83; Ni 1.17 0.57 2.32; Ni 1.14 -2.34 -0.61; Ni -1.57 0.38 2.37; Si 2.46 1.81 0.86; Si 2.45 -0.91 -1.87; Si -3.07 -0.97 0.91; Ni 1.12 3.20 -0.47; Ni 1.10 0.40 -3.27"}, "path": {"about": "Energies here are r²SCAN's with the quicker settings, over form A, which is the lowest with the final ones. These hops can be repeated without end, and each round advances the guest by 3.81 Å along [0 1 -1] on average.", "forms": {"A": {"energy, eV": 0.0, "form": "The guest lies off the sites, 2.33 Å from the nearest."}, "B": {"energy, eV": 3.1, "form": "The guest lies off the sites, 2.3 Å from the nearest. Empty or shared site: Ni (2.7 Å from the guest). An atom of Ni (4.0 Å from the guest) lies off the sites, 2.3 Å from an atom of Si."}, "C": {"energy, eV": 3.31, "form": "The guest lies off the sites, 2.18 Å from the nearest. Empty or shared site: Si (2.3 Å from the guest). An atom of Si (2.5 Å from the guest) stands on a site of Ni. An atom of Ni (4.0 Å from the guest) lies off the sites, 2.27 Å from an atom of Si."}, "D": {"energy, eV": 3.27, "form": "The guest is on a site of Si, 0.13 Å from its centre. An atom of Si (2.4 Å from the guest) stands on a site of Ni. An atom of Ni (2.7 Å from the guest) lies off the sites, 2.16 Å from an atom of Si."}}, "hops": [{"from": "A", "to": "B", "in which": "an atom of Ni moves 2.91 Å", "top, eV": 3.58}, {"from": "B", "to": "C", "in which": "an atom of Si moves 2.26 Å", "top, eV": 3.99}, {"from": "C", "to": "D", "in which": "the guest moves 2.25 Å", "top, eV": 5.38}, {"from": "D", "to": "C", "in which": "the guest moves 2.25 Å", "top, eV": 5.38}, {"from": "C", "to": "B", "in which": "an atom of Si moves 2.26 Å", "top, eV": 3.99}, {"from": "B", "to": "A", "in which": "an atom of Ni moves 2.91 Å", "top, eV": 3.58}]}, "run_times": ["r²SCAN relaxation of the perfect supercell, in our DFT code (192 atoms): 103 s on 16 vCPUs (AMD EPYC).", "r²SCAN single points at the full cutoff, on the fine mesh with a search for lower electronic states, and on the coarse mesh, in our DFT code, 3 runs (192 to 193 atoms): 52 to 70 s each on one H100.", "single points in PBEsol, RPBE, optB86b-vdW, in our DFT code, 2 runs (192 to 193 atoms): 13 to 68 s each on one H100.", "relaxations of a reference crystal or molecule in each functional, in our DFT code, 8 runs (1 to 8 atoms): 6 to 19 s each on 8 vCPUs (AMD EPYC).", "a search for forms and paths with the learned potential PET-MAD-S 1.6, which only proposes structures, 2 runs (193 atoms): 4,335 to 4,998 s each on 16 vCPUs (AMD EPYC).", "a stretch of the search for the lowest path, which is many r²SCAN relaxations and elastic bands, in our DFT code, 3 runs (193 atoms): 495 to 766 s each on one H100.", "a search for forms and paths with the learned potential PET-OMat-S 1.0, which only proposes structures (193 atoms): 2,797 s on 8 vCPUs (Intel Xeon)."]}